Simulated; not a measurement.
{"series": "Mn at the grain boundaries of Mo (bcc)", "what_changes": "the boundary", "about": "These values are gathered from the members' own records, and the series may have further members that aren't given here. A pair of members is compared in the methods that have both. The methods disagree on it if two put it in opposite orders, each by more than any stated margin, and it's otherwise too close to tell if one is within that margin. Signs are counted likewise. A percentage is null where the mean size is within the margin. Agreement between methods doesn't show that they're right.", "quantities": [{"quantity": "segregation energy, in eV: the guest's lowest form at the boundary less its lowest in the bulk, so negative where it's bound", "methods_and_checks": ["r²SCAN relaxations, from a learned potential's search, with the other methods as single points on those structures, scaled to their own lattices. They're at 0 K, with one guest in a small periodic cell. In our tests on 14 cases in metals, twice the area moved the lowest segregation energy by 0.04 eV on average (6% of the mean size, and at most 0.20 eV), and the change in the work of separation by 0.05 eV on average (5% of the mean size, and at most 0.39 eV). Harder searches on other potentials found a form over 0.05 eV lower, in the bulk or at the boundary, in none of 40 random cases, and on the faces in 1 of 40. This sort missed its lab check, of segregation energies in metals. Differences between guests' enthalpies in one metal were off by 0.43 eV, or 139% of their measured size. The median of three of our higher-energy boundaries stood for a polycrystal. Ours is the lowest site's energy at 0 K, while a measurement is made hot, and averages over many sites."], "members": [{"member": "Σ3 (112)[1-10] symmetric tilt boundary", "r²SCAN": -0.08, "PBEsol": -0.14, "RPBE": -0.11}, {"member": "Σ3 (110) twist boundary", "r²SCAN": -0.06, "PBEsol": -0.14, "RPBE": -0.1}, {"member": "Σ5 (310)[001] symmetric tilt boundary", "r²SCAN": -0.22, "PBEsol": -0.32, "RPBE": -0.26}, {"member": "Σ13 (431)[-111] symmetric tilt boundary", "r²SCAN": -0.34, "PBEsol": -0.74, "RPBE": -0.51}, {"member": "Σ11 (332)[1-10] symmetric tilt boundary", "r²SCAN": -0.51, "PBEsol": -0.88, "RPBE": -0.64}, {"member": "Σ13 (510)[001] symmetric tilt boundary", "r²SCAN": -0.41, "PBEsol": -0.71, "RPBE": -0.53}, {"member": "Σ7 (321)[-111] symmetric tilt boundary", "r²SCAN": -0.54, "PBEsol": -0.82, "RPBE": -0.63}, {"member": "Σ3 (111)[1-10] symmetric tilt boundary", "r²SCAN": -0.56, "PBEsol": -1.13, "RPBE": -0.83}, {"member": "Σ11 (113)[1-10] symmetric tilt boundary", "r²SCAN": -0.69, "PBEsol": -1.17, "RPBE": -0.89}, {"member": "Σ17 (530)[001] symmetric tilt boundary", "r²SCAN": -0.41, "PBEsol": -0.66, "RPBE": -0.51}, {"member": "Σ9 (114)[1-10] symmetric tilt boundary", "r²SCAN": -0.61, "PBEsol": -1.14, "RPBE": -0.82}, {"member": "Σ19 (116)[1-10] symmetric tilt boundary", "r²SCAN": -0.77, "PBEsol": -1.38, "RPBE": -1.04}, {"member": "Σ5 (210)[001] symmetric tilt boundary", "r²SCAN": -0.46}, {"member": "Σ9 (221)[1-10] symmetric tilt boundary", "r²SCAN": -0.9, "PBEsol": -1.42, "RPBE": -1.11}, {"member": "Σ5 (001) twist boundary", "r²SCAN": -0.45, "PBEsol": -0.74, "RPBE": -0.57}], "agreement": {"margin": 0.05, "PBEsol against r²SCAN": {"on_each_member's_sign": {"agree": 14, "disagree": 0}, "on_each_pair's_order": {"agree": 77, "disagree": 1, "too_close_to_tell": 13}, "mean_difference": -0.346, "mean_absolute_difference_as_percent_of_the_mean_size": 73.9, "mean_absolute_difference_in_changes_between_members_as_percent_of_their_mean_size": 76.3}, "RPBE against r²SCAN": {"on_each_member's_sign": {"agree": 14, "disagree": 0}, "on_each_pair's_order": {"agree": 81, "disagree": 0, "too_close_to_tell": 10}, "mean_difference": -0.143, "mean_absolute_difference_as_percent_of_the_mean_size": 30.5, "mean_absolute_difference_in_changes_between_members_as_percent_of_their_mean_size": 33.6}}}, {"quantity": "change in the ideal work of separation, in eV for each guest, when the boundary is parted into two free faces, with the guest in its lowest form on or just under either face", "methods_and_checks": ["r²SCAN relaxations, from a learned potential's search, with the other methods as single points on those structures, scaled to their own lattices. They're at 0 K, with one guest in a small periodic cell. In our tests on 14 cases in metals, twice the area moved the lowest segregation energy by 0.04 eV on average (6% of the mean size, and at most 0.20 eV), and the change in the work of separation by 0.05 eV on average (5% of the mean size, and at most 0.39 eV). Harder searches on other potentials found a form over 0.05 eV lower, in the bulk or at the boundary, in none of 40 random cases, and on the faces in 1 of 40. This sort passed its lab check, of the sign of a guest's effect on cohesion in metals. Most of those measurements are loose, and the size of the change is unchecked."], "members": [{"member": "Σ3 (112)[1-10] symmetric tilt boundary", "r²SCAN": -0.62, "PBEsol": -0.24, "RPBE": -0.4}, {"member": "Σ3 (110) twist boundary", "r²SCAN": -0.54, "PBEsol": -0.17, "RPBE": -0.35}, {"member": "Σ5 (310)[001] symmetric tilt boundary", "r²SCAN": -1.0, "PBEsol": -0.46, "RPBE": -0.68}, {"member": "Σ13 (431)[-111] symmetric tilt boundary", "r²SCAN": -0.55, "PBEsol": 0.21, "RPBE": -0.15}, {"member": "Σ11 (332)[1-10] symmetric tilt boundary", "r²SCAN": -0.45, "PBEsol": 0.28, "RPBE": -0.07}, {"member": "Σ13 (510)[001] symmetric tilt boundary", "r²SCAN": -0.98, "PBEsol": -0.17, "RPBE": -0.52}, {"member": "Σ7 (321)[-111] symmetric tilt boundary", "r²SCAN": -0.34, "PBEsol": 0.31, "RPBE": -0.01}, {"member": "Σ3 (111)[1-10] symmetric tilt boundary", "r²SCAN": -0.27, "PBEsol": 0.7, "RPBE": 0.23}, {"member": "Σ11 (113)[1-10] symmetric tilt boundary", "r²SCAN": -0.33, "PBEsol": 0.58, "RPBE": 0.15}, {"member": "Σ17 (530)[001] symmetric tilt boundary", "r²SCAN": -0.84, "PBEsol": -0.12, "RPBE": -0.45}, {"member": "Σ9 (114)[1-10] symmetric tilt boundary", "r²SCAN": -0.54, "PBEsol": 0.46, "RPBE": -0.02}, {"member": "Σ19 (116)[1-10] symmetric tilt boundary", "r²SCAN": -0.59, "PBEsol": 0.52, "RPBE": 0.02}, {"member": "Σ5 (210)[001] symmetric tilt boundary", "r²SCAN": -0.93}, {"member": "Σ9 (221)[1-10] symmetric tilt boundary", "r²SCAN": -0.21, "PBEsol": 0.71, "RPBE": 0.27}, {"member": "Σ5 (001) twist boundary", "note": "The host's moves on the faces count from a stored cell, which moves by up to 0.5 Å with no guest.", "r²SCAN": -0.73, "PBEsol": -0.01, "RPBE": -0.33}], "agreement": {"margin": 0.05, "PBEsol against r²SCAN": {"on_each_member's_sign": {"agree": 5, "disagree": 8, "too_close_to_tell": 1}, "on_each_pair's_order": {"agree": 69, "disagree": 8, "too_close_to_tell": 14}, "mean_difference": 0.756, "mean_absolute_difference_as_percent_of_the_mean_size": 132.5, "mean_absolute_difference_in_changes_between_members_as_percent_of_their_mean_size": 88.8}, "RPBE against r²SCAN": {"on_each_member's_sign": {"agree": 8, "disagree": 3, "too_close_to_tell": 3}, "on_each_pair's_order": {"agree": 73, "disagree": 2, "too_close_to_tell": 16}, "mean_difference": 0.406, "mean_absolute_difference_as_percent_of_the_mean_size": 71.1, "mean_absolute_difference_in_changes_between_members_as_percent_of_their_mean_size": 46.0}}}]}